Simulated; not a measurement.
{"reaction": "NiCl2 + SiF2 → Ni(SiClF2)Cl", "what": "Insertion in the gas: SiF2 inserts into the Ni–Cl bond.", "about": "One reaction of two uncharged molecules in the gas. The first is a precursor for atomic layer or chemical vapour deposition, a fragment of one or the product of its earlier exchanges, and the other a co-reactant, etchant, by-product or radical that it may meet. Such reactions run where doses overlap, and are only analogues of those on a surface. The reaction was listed by rule, so the same pair may react faster in another way, and its molecules may never have been made. Each is taken as a monomer, though some, such as BH3 and many of Al's, dimerise. Formulas show which atoms are joined, and no multiple bonds.", "method": {"program": "PySCF 2.15.1, in Gaussian basis sets with density fitting. Elements beyond Kr have scalar-relativistic core potentials, and lighter ones no relativity.", "search": "The learned potential OrbMol-v2 searched each molecule's shapes, conformers and spins. It sought the path from random guesses with the bonds half made, and by drawing the free molecules together, and followed each saddle down on both sides. Isomers of one complex are taken to interconvert freely.", "structures": "The lowest few forms of each molecule and the lowest path's saddles were relaxed in ωB97X-D3(BJ), in def2-TZVP with def2-SVP on C and H. So were that path's intermediates, and the reactants' complex and the deepest one where the potential binds them by over 34 kJ/mol, in one whole spin. That functional also gave the harmonic vibrations (by finite differences), the dipoles, the Mayer bond orders and the Hirshfeld charges, whose free atoms are spherical, spin-restricted Hartree–Fock ones.", "energies": "Single points on those structures in def2-TZVPD, with no counterpoise correction. ωB97M-V is the main method, and each molecule has the spin that is lowest in it. Open shells are unrestricted, and so is a singlet saddle, pair's complex or molecule with a partly filled d shell, where ωB97X-D3(BJ) finds that lower. Those states were tested for stability only in that functional, from which the others start. The d⁰ molecules of Cr, Ru and Os were tested too, unless a doubt says otherwise, but are taken as open shells only where all four functionals prefer that by 8 kJ/mol or more, since exact exchange favours it. Other singlet molecules are restricted and untested. r²SCAN has no exact exchange, and usually puts barriers too low. Spin–orbit coupling is left out, but for the levels of free O, OH and halogen atoms, which are from separate first-order PBE0 runs in our DFT code.", "CCSD(T)": "On restricted Hartree–Fock orbitals with a frozen core, in def2-TZVPP, plus MP2's change on going to def2-QZVPP. It isn't extrapolated to a complete basis. Transition metals' outer s and p shells, and the d shells of Ga to Br and In to I, are correlated in these valence bases with no counterpoise correction, which overbinds their saddles and complexes (by up to 26 kJ/mol, or 39%, in a few tests in MP2).", "thermal_terms": "Ideal gases at 1 bar, of rigid rotors with unscaled harmonic vibrations, each in one conformer. The entropy of modes under about 100 cm⁻¹ is damped by Grimme's formula. All the methods share these terms.", "rates": "Transition-state theory from the free reactants over each saddle, with Eckart's tunnelling. That is in series with their meeting, as hard spheres 5 Å across, and with the products' parting, by detailed balance with such a meeting (or for a single product, with its falling apart at kT/h). They're forward rates, in the limit of high pressure, with any complex in a steady state. An error of 10 kJ/mol changes one eightfold at 300 °C. The shared entropies' error can be tenfold too, and isn't in the spread."}, "known_errors": ["Against measurements on small molecules, ωB97M-V missed three of our five marks. Its reaction enthalpies are off by 7 kJ/mol on average (8%) in 27 cases with no transition metal, which passed, and by 20 (24%) in 14 with one, which missed. Its 16 rates of abstraction are off threefold on average, which passed. Its 12 other rates are off twentyfold, and their changes between like cases by 106%, which missed. The worst are its only two of transition metals: Ti(NMe2)4 with NH3 is ten million times too slow, for no known reason, and Fe(CO)4 with H2, which changes spin, 20,000 times too fast. Its 20 activation energies are off by 7 kJ/mol (42%), which missed. In that order CCSD(T), which lacks that Ti case, is off by 6%, 16%, elevenfold, eightfold and 21%. Four more cases have no calculated rate. Nearly all the rates are of silanes and germanes, and none is of Mo, W, Ru, Rh or Ir, nor of an exchange between centres, a silylation, an addition to an oxo or a transfer of O.", "In 47 random cases with a rate, most of them small, a separate search from other random starts gave one over ten times higher in 1 (2%), by 300,000 times, and over ten times lower in 2.", "DFT refines only the potential's lowest saddle for a stage, unless that fails. "], "molecules": {"NiCl2": {"spin": "triplet", "reacting_bonds": ["Ni–Cl 2.07 Å, order 1.15"], "charges_e": ["Ni +0.41"], "dipole_D": 0.01, "symmetry_number": 2}, "SiF2": {"spin": "singlet", "dipole_D": 1.09, "symmetry_number": 2}, "Ni(SiClF2)Cl": {"spin": "singlet", "other_spins_over_it_kJ_mol": {"triplet": {"ωB97M-V": 15.3, "PW6B95-D3(BJ)": 17.1, "PBE0-D3(BJ)": 5.6, "r²SCAN-D4": 37.7}}, "reacting_bonds": ["Ni–Si 2.05 Å, order 1.08", "Si–Cl 2.15 Å, order 0.87"], "charges_e": ["Ni +0.07", "Si +0.50"], "dipole_D": 3.05, "symmetry_number": 1}}, "the_parted_bond_in_the_product": "Ni–Cl 2.25 Å, order 0.48", "reaction_enthalpy_at_298_K_kJ_mol": {"ωB97M-V": -109.6, "PW6B95-D3(BJ)": -119.9, "PBE0-D3(BJ)": -124.2, "r²SCAN-D4": -158.7, "CCSD(T)": -158.3, "range": "49.1 kJ/mol, 37% of their mean size", "signs": "agree"}, "of_which_zero_point_kJ_mol": 8.6, "reaction_entropy_at_298_K_J_mol_K": -162.7, "ωB97M-V_reaction_free_energy_at_1_bar_kJ_mol": {"100 °C": -48.8, "200 °C": -32.6, "300 °C": -16.6, "400 °C": -0.7}, "paths": [{"whole_spin": "singlet", "tries": 192, "path": "The lowest found. A lower one may exist.", "stages": [{"saddle_between": "the reactants' complex and the product, by descents in DFT", "imaginary_mode_cm-1": "268i", "enthalpy_over_the_free_reactants_at_298_K_kJ_mol": {"ωB97M-V": 32.3, "PW6B95-D3(BJ)": 11.1, "PBE0-D3(BJ)": 13.9, "r²SCAN-D4": 3.2, "range": "29.1 kJ/mol, 192% of their mean size", "signs": "agree"}, "of_which_zero_point_kJ_mol": 2.3, "entropy_at_298_K_J_mol_K": -153.4, "parting": ["Ni–Cl 2.21 Å, order 0.69"], "forming": ["Ni–Si 2.62 Å, order 0.33", "Si–Cl 2.41 Å, order 0.53"], "other_bonds_between_the_two": ["Ni–F 2.10 Å, order 0.25"], "charge_on_the_first_reactants_atoms_e": 0.01, "spin_on_them": 0.13, "structure_Å": "Ni 0.00 0.00 0.00; Cl -2.20 0.22 -0.06; Cl 2.04 0.32 -0.32; F -2.77 -2.60 1.06; Si -1.56 -2.10 0.15; F -0.48 -1.55 1.34"}]}, {"whole_spin": "triplet", "tries": 192, "path": "The lowest found. A lower one may exist.", "stages": [{"no_barrier": "On the potential the free reactants can fall together into an intermediate with both the old and the new bonds with no barrier. ωB97X-D3(BJ) single points at 20 places on that approach, from -7 to -134 kJ/mol over those molecules in their lowest spins, show none over 4 kJ/mol, though one between two of them wouldn't show, and that functional and basis tend to bind more than ωB97M-V does."}, {"saddle_between": "an intermediate with both the old and the new bonds and the product, by descents in DFT", "imaginary_mode_cm-1": "72i", "enthalpy_over_the_free_reactants_at_298_K_kJ_mol": {"ωB97M-V": -87.9, "PW6B95-D3(BJ)": -97.6, "PBE0-D3(BJ)": -111.0, "r²SCAN-D4": -115.8, "CCSD(T)": -86.7, "range": "29.1 kJ/mol, 29% of their mean size", "signs": "agree"}, "of_which_zero_point_kJ_mol": 6.2, "entropy_at_298_K_J_mol_K": -154.4, "parting": ["Ni–Cl 2.91 Å, order 0.17"], "forming": ["Ni–Si 2.27 Å, order 0.94", "Si–Cl 2.09 Å, order 1.05"], "charge_on_the_first_reactants_atoms_e": -0.02, "spin_on_them": 1.87, "structure_Å": "Ni 0.00 0.00 0.00; Cl 1.52 0.40 -1.40; Cl -1.96 0.28 2.13; F -1.05 -2.56 1.99; Si -1.48 -1.41 0.99; F -2.81 -1.91 0.29"}], "lowest_complexes_found": [{"what": "an intermediate with both the old and the new bonds", "enthalpy_over_the_free_reactants_at_298_K_kJ_mol": {"ωB97M-V": -91.5, "PW6B95-D3(BJ)": -103.0, "PBE0-D3(BJ)": -113.3, "r²SCAN-D4": -126.1, "range": "34.6 kJ/mol, 32% of their mean size", "signs": "agree"}, "entropy_at_298_K_J_mol_K": -132.5, "parting": ["Ni–Cl 2.32 Å, order 0.53"], "forming": ["Ni–Si 2.27 Å, order 0.83", "Si–Cl 2.23 Å, order 0.76"], "charge_on_the_first_reactants_atoms_e": -0.05, "spin_on_them": 1.75}, {"what": "the reactants' complex", "enthalpy_over_the_free_reactants_at_298_K_kJ_mol": {"ωB97M-V": -65.2, "PW6B95-D3(BJ)": -69.2, "PBE0-D3(BJ)": -61.6, "r²SCAN-D4": -62.7, "range": "7.6 kJ/mol, 12% of their mean size", "signs": "agree"}, "entropy_at_298_K_J_mol_K": -144.6, "parting": ["Ni–Cl 2.30 Å, order 0.58"], "forming": ["Ni–Si 2.73 Å, order 0.07", "Si–Cl 2.35 Å, order 0.66"], "other_bonds_between_the_two": ["Ni–F 2.12 Å, order 0.24", "Ni–F 2.12 Å, order 0.24"], "charge_on_the_first_reactants_atoms_e": 0.05, "spin_on_them": 1.93}]}], "rates": {"whole_spin": "triplet", "°C": [100, 200, 300, 400], "log10_rate_constant_cm3_per_molecule_and_s": {"ωB97M-V": [-9.5, -9.4, -9.4, -9.4], "PW6B95-D3(BJ)": [-9.5, -9.4, -9.4, -9.3], "PBE0-D3(BJ)": [-9.5, -9.4, -9.4, -9.3], "r²SCAN-D4": [-9.5, -9.4, -9.4, -9.3], "CCSD(T)": [-9.5, -9.4, -9.4, -9.4], "range": [0.0, 0.0, 0.0, 0.1]}, "ωB97M-V_log10_chance_per_collision": [0.0, 0.0, 0.0, 0.0], "ωB97M-V_limited_at_300_°C_by": "the reactants' meeting, so this is only a ceiling, and the need to line up can make the real rate far lower", "ωB97M-V_tunnelling_factor_at_the_highest_saddle": [1.0, 1.0, 1.0, 1.0]}, "doubts": ["A single product has to lose its energy in collisions, so at a reactor's low pressure the rate can be far lower, or the product may fall apart in another way.", "Some of these results are doubtful; see the notes after them."], "notes_on_the_results": {"doubts": ["CCSD(T) is unsure for Ni(SiClF2)Cl, whose T1 diagnostic is 0.050.", "The singlet saddle mixes spins (⟨S²⟩ is 0.91 in ωB97M-V, for 0), so one determinant describes it poorly, and nothing was projected out.", "The rate is the triplet path's, which the products in their lowest spins can reach only by a change of spin. That crossing wasn't calculated, and can make it far slower, unless they can first form in that spin at little cost.", "Its highest saddle lies below the free reactants in electronic energy, where transition-state theory overstates the rate.", "In the product the parted bond is only 0.18 Å longer than it was, so some of it remains, as a bridge or as in a σ complex."]}, "run_times": ["search over shapes, conformers and spins, with the learned potential OrbMol-v2, 3 runs (3 to 6 atoms): 10 to 23 s each on 4 vCPUs (AMD EPYC, Intel Xeon).", "ωB97X-D3(BJ) relaxations and vibrations, and single points in four functionals, in PySCF, 2 runs (3 to 6 atoms): 596 to 5,803 s each on 16 vCPUs (AMD EPYC, Intel Xeon).", "ωB97X-D3(BJ) relaxations and vibrations, and single points in four functionals, in PySCF (3 atoms): 40 s on 4 vCPUs (AMD EPYC).", "search for a reaction's path, with the learned potential OrbMol-v2, 4 runs (6 atoms): 104 to 267 s each on 16 vCPUs (AMD EPYC, Intel Xeon).", "ωB97X-D3(BJ) saddle search and vibrations, and single points in four functionals, in PySCF, 2 runs (6 atoms): 1,823 to 4,682 s each on 8 vCPUs (AMD EPYC).", "ωB97X-D3(BJ) single points along a path, in PySCF (6 atoms): 1,787 s on 8 vCPUs (AMD EPYC).", "ωB97X-D3(BJ) relaxation of a complex, its vibrations, and single points in four functionals, in PySCF, 2 runs (6 atoms): 789 to 1,248 s each on 8 vCPUs (AMD EPYC).", "CCSD(T) in a triple-zeta basis, and MP2 in that and a quadruple-zeta one, in PySCF (6 atoms): 6,391 s on 16 vCPUs (Intel Xeon).", "CCSD(T) in a triple-zeta basis, and MP2 in that and a quadruple-zeta one, in PySCF, 2 runs (3 to 6 atoms): 410 to 826 s each on 8 vCPUs (AMD EPYC).", "CCSD(T) in a triple-zeta basis, and MP2 in that and a quadruple-zeta one, in PySCF (3 atoms): 43 s on 4 vCPUs (AMD EPYC)."]}